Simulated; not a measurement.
{"material": "Pm-3m Ca₃SnO(110) on Pnna BiNbO₄(110)", "family": "junctions of semiconductors and insulators", "design": {"substrate": "BiNbO4", "film": "Ca3SnO", "fit": 1}, "method": "One abrupt interface between two stoichiometric slabs in vacuum, at 0 K, with the film strained to the substrate. Indices are on the axes of each space group's standard setting. Each crystal was relaxed beforehand in r²SCAN+rVV10 in VASP. The learned potential PET-MAD ranked its faces and endings, and with D3 chose the arrangement, and but for magnetic metals and some other magnets set the film's thinning and inner displacements and each slab's far face, which DFT holds as they are. r²SCAN+rVV10 in our DFT code (PAW, 480 eV, dipole correction) relaxed up to 6 Å on each side of the interface, and the same atoms of each slab alone, for up to three pairs of endings. The values are those of the pair with the highest work of separation less the cost of its two cuts, which is the potential's less what the bare slabs gain in DFT. Band edges are those of the unstrained bulk crystals in HSE06, plus any spin–orbit shift, lined up by the atoms' potentials in each slab's middle, and followed to the interface along any field there. The spin–orbit shifts of BiNbO₄ and Ca₃SnO are HSE06's own, on that build. They're how far the whole zone's edges move, against the mean potential, when the coupling is turned on.", "check_against_measurements": {"summary": "The valence offsets were compared with published measurements on 103 pairs, whatever face was measured, and the conduction offsets on 40, many of them derived from measured gaps. They were 0.91 and 0.93 eV off (root mean square). Half of the valence offsets were within 0.38 eV, but 19 missed by over 1 eV, and the worst by 3.9 eV. Sorted afterwards, those with a face that is said to be made neutral by a partly filled plane, or with a warning of a field, did no better than predicting no change, and those with a gap of over 6 eV were about 1.2 eV off. The work and the dipole are unchecked. About a fifth of the library was added after this comparison: most of its magnets, ordered alloys and semimetals, every crystal of over 24 atoms, and those with Pr, Nd or a noble gas.", "properties": {"valence offset": {"bar": "missed, with a mean error in a change of 0.92 eV, against a bar of 0.35 and 1.76 for predicting no change", "least_change_taken_as_resolved": "0.95 eV"}, "conduction offset": {"bar": "missed, with a mean error in a change of 0.70 eV, against a bar of 0.35 and 1.42 for predicting no change", "least_change_taken_as_resolved": "0.95 eV"}}}, "warnings": ["Nothing tests how far the two crystals would react in time, or whether this interface could be grown. Other faces, endings or oxygen contents can give very different values."], "caution": "Some of these results are doubtful; see the notes after them.", "substrate": {"formula": "BiNbO4", "space_group": "Pnna", "lattice_lengths_A": [5.681, 11.672, 4.98], "face": "(110)", "cells_in_the_ending": 1, "outer_planes_before_relaxing": "O, O at 0.6 Å, O at 0.9 Å, Nb at 1.4 Å (the cut goes through a plane of O₂, and leaves it partly filled, with O)", "on_the_relaxed_bare_face": "each element's outermost atom lies at a depth of 0.0 Å for O, 1.0 Å for Bi and 1.3 Å for Nb", "hse06_gap_eV": 4.03, "r2scan_rvv10_gap_without_spin_orbit_coupling_eV": 3.42, "spin_orbit_coupling_included": true, "bare_ionisation_energy_eV": 7.36, "bare_electron_affinity_eV": 3.33}, "film": {"formula": "Ca3SnO", "space_group": "Pm-3m", "lattice_lengths_A": [4.809, 4.809, 4.809], "face": "(110)", "cells_in_the_ending": 1, "outer_planes_before_relaxing": "Ca, CaSnO at 1.7 Å (the cut goes through a plane of Ca₂, and leaves it partly filled, with Ca)", "on_the_relaxed_bare_face": "each element's outermost atom lies at a depth of 0.0 Å for Ca, 1.4 Å for Sn and 1.4 Å for O", "note": "The lattice lengths are the unstrained crystal's, and the bare levels the strained film's.", "hse06_gap_eV": 0.19, "r2scan_rvv10_gap_without_spin_orbit_coupling_eV": 0.12, "spin_orbit_coupling_included": true, "bare_ionisation_energy_eV": 1.87, "bare_electron_affinity_eV": 1.68}, "fit": "2 cells of Ca₃SnO(110) on 1 of BiNbO₄(110), with [001] along [001], in 64.6 Å² and 166 atoms; the film is strained by +3.6% and −4.6% in the plane and +0.1% along its normal", "values": {"valence_offset_eV": 3.22, "conduction_offset_eV": -0.61, "work_of_separation_J_per_m2": 2.11, "shortest_distance_across_A": 2.07, "interface_dipole_eV": -2.27, "alignment": "straddling (type I), with the lower conduction edge in Ca₃SnO and the higher valence edge in Ca₃SnO"}, "standard_errors": {}, "definitions": {"valence_offset_eV": "The film's valence edge less the substrate's.", "conduction_offset_eV": "The film's conduction edge less the substrate's.", "work_of_separation_J_per_m2": "The energy to part the interface into two relaxed slabs, with the film still strained.", "shortest_distance_across_A": "The shortest distance between an atom of the substrate and one of the film.", "interface_dipole_eV": "How far joining raises the film's levels against the substrate's, from where a common vacuum level puts them."}, "search": ["the learned potential PET-MAD, with D3's dispersion, relaxed 32 placings of 2 pairs of endings, and has a work of separation of 2.15 J/m² for this one", "BiNbO₄ ends, before relaxing and in one cell of its face, in O, O at 0.6 Å, O at 0.9 Å, Nb at 1.4 Å (the cut goes through a plane of O₂, and leaves it partly filled, with O)", "Ca₃SnO ends, before relaxing and in one cell of its face, in Ca, CaSnO at 1.7 Å (the cut goes through a plane of Ca₂, and leaves it partly filled, with Ca)"], "other_endings": ["in the same DFT with BiNbO₄ ending in O, O at 0.3 Å, Nb at 0.8 Å, O₂ at 1.2 Å (the cut goes through a plane of NbO₂, and leaves it partly filled, with O), which ranks 0.58 J/m² behind: valence offset +3.92 eV, conduction offset +0.08 eV, dipole −2.13 eV and work of separation 1.69 J/m², with a bare ionisation energy of 7.91 eV for BiNbO₄ and Ca–O nearest across (its joined cell's furthest atom, of O, moved 2.19 Å; less sure, for charge in r²SCAN's own bands, a rearranged joined cell, a rearranged bare slab and the start of a reaction or of mixing)"], "bonding": "shortest distance across 2.07 Å (Sn–O, the film's atom first); contacts within 1.17 times their covalent radii and 0.7 Å of both atoms' shortest: Sn–O 1.5 per nm² at 2.07 Å, Ca–O 15.5 per nm² at 2.20–2.78 Å, Sn–Bi 1.5 per nm² at 2.93 Å, Ca–Bi 1.5 per nm² at 3.32 Å", "structure": {"cell_A": [[4.98, 0.0, 0.0], [0.0, 12.981, 0.0], [0.0, 0.0, 60.48]], "symbols": "O O O Nb O Bi Bi O O Nb O O O O Nb O O Bi Bi O O Nb O O O O Nb O O Bi Bi O O Nb O O O O Nb O O Bi Bi O O Nb O O O O Nb O O Bi Bi O O Nb O O O O Nb O O Bi Bi O O Nb O O O O Nb O O Bi Bi O O Nb O O O O Nb O O Bi Bi O Nb O O O Ca Ca Sn O Ca Ca Ca Sn O Ca Ca Ca Sn O Ca Ca Ca Sn O Ca Ca Ca Sn O Ca Ca Ca Sn O Ca Ca Ca Sn O Ca Ca Ca Sn O Ca Ca Ca Sn O Ca Ca Ca Sn O Ca Ca Ca Sn O Ca Ca Ca Sn O Ca Ca Ca Sn O Ca Ca Ca Sn O Ca", "substrate_atoms": 96, "positions_from_the_learned_potential_A": [[4.95, 7.45, 7.87], [2.35, 8.29, 8.98], [1.92, 5.18, 8.42], [1.13, 6.87, 9.05], [0.57, 11.62, 9.47], [4.01, 9.49, 9.44], [1.24, 3.62, 9.55], [0.05, 7.92, 10.46], [0.03, 5.24, 10.22], [1.3, 11.94, 11.03], [2.38, 6.38, 10.95], [2.16, 0.64, 10.75], [2.82, 3.59, 10.95], [2.79, 10.63, 11.15], [3.67, 5.34, 11.64], [4.88, 12.61, 12.17], [0.22, 10.1, 11.94], [1.18, 8.18, 12.34], [3.46, 1.56, 12.15], [4.53, 6.69, 12.75], [0.02, 3.95, 12.74], [3.81, 10.96, 13.07], [2.59, 5.03, 13.37], [2.64, 12.56, 13.3], [2.02, 2.17, 13.67], [2.59, 9.77, 13.86], [1.24, 3.97, 14.12], [0.02, 11.03, 14.47], [0.42, 8.29, 14.54], [3.86, 6.84, 14.89], [1.37, 0.35, 14.89], [0.42, 5.38, 15.24], [0.02, 2.64, 15.32], [1.24, 9.71, 15.67], [2.47, 3.84, 15.91], [2.07, 11.46, 16.09], [2.91, 0.97, 16.25], [2.51, 8.59, 16.44], [3.73, 2.72, 16.68], [4.96, 9.79, 17.02], [4.56, 7.05, 17.1], [1.12, 5.59, 17.45], [3.61, 12.08, 17.45], [4.56, 4.14, 17.8], [4.96, 1.4, 17.87], [3.73, 8.46, 18.22], [2.51, 2.6, 18.46], [2.91, 10.22, 18.64], [2.07, 12.71, 18.81], [2.47, 7.34, 18.99], [1.24, 1.48, 19.23], [0.02, 8.55, 19.58], [0.42, 5.8, 19.65], [3.86, 4.35, 20.0], [1.37, 10.84, 20.0], [0.42, 2.9, 20.35], [0.02, 0.15, 20.43], [1.24, 7.22, 20.78], [2.47, 1.36, 21.01], [2.07, 8.98, 21.2], [2.91, 11.46, 21.36], [2.51, 6.1, 21.54], [3.73, 0.24, 21.78], [4.96, 7.3, 22.13], [4.56, 4.56, 22.21], [1.12, 3.11, 22.56], [3.61, 9.6, 22.56], [4.56, 1.65, 22.91], [4.96, 11.89, 22.98], [3.79, 6.04, 23.27], [2.39, 0.23, 23.61], [2.99, 7.79, 23.84], [2.27, 10.36, 24.08], [2.42, 4.92, 23.95], [1.22, 11.99, 24.35], [0.02, 5.95, 24.68], [0.61, 3.14, 24.82], [3.89, 1.81, 25.14], [1.5, 8.39, 25.33], [4.8, 12.84, 25.53], [0.01, 10.34, 25.35], [1.44, 4.84, 25.68], [2.25, 12.23, 26.21], [1.99, 6.5, 26.49], [2.63, 9.61, 26.83], [2.92, 3.85, 26.39], [3.79, 11.24, 26.48], [0.38, 4.43, 27.2], [4.35, 1.8, 27.53], [1.72, 1.14, 29.37], [3.81, 7.68, 28.27], [4.41, 11.25, 28.27], [3.87, 3.48, 28.08], [3.71, 5.56, 28.86], [2.12, 3.19, 28.88], [4.59, 3.39, 29.97], [1.58, 3.3, 52.61], [4.08, 5.35, 51.29], [4.08, 8.59, 51.22], [1.58, 5.09, 51.25], [1.59, 6.96, 49.78], [1.59, 3.72, 49.42], [4.08, 8.46, 47.87], [4.08, 5.25, 47.87], [1.59, 8.47, 47.85], [1.59, 3.61, 46.18], [1.59, 6.85, 46.18], [4.08, 5.23, 44.48], [4.08, 8.48, 44.48], [1.59, 5.23, 44.48], [1.59, 6.85, 42.78], [1.59, 3.61, 42.78], [4.08, 8.48, 41.08], [4.08, 5.23, 41.08], [1.59, 8.48, 41.08], [1.59, 3.61, 39.37], [1.59, 6.85, 39.37], [4.08, 5.23, 37.67], [4.08, 8.48, 37.67], [1.59, 5.23, 37.67], [1.59, 6.85, 35.97], [1.59, 3.61, 35.97], [4.08, 8.49, 34.31], [4.07, 5.2, 34.35], [1.59, 8.5, 34.32], [1.51, 3.53, 32.48], [1.56, 6.86, 32.63], [3.97, 5.28, 31.03], [4.15, 8.55, 31.02], [1.59, 5.27, 31.18], [1.4, 5.48, 28.92], [1.58, 9.79, 52.61], [4.08, 11.84, 51.29], [4.08, 2.1, 51.22], [1.58, 11.58, 51.25], [1.59, 0.47, 49.78], [1.59, 10.21, 49.42], [4.08, 1.97, 47.87], [4.08, 11.74, 47.87], [1.59, 1.98, 47.85], [1.59, 10.1, 46.18], [1.59, 0.36, 46.18], [4.08, 11.72, 44.48], [4.08, 1.98, 44.48], [1.59, 11.72, 44.48], [1.59, 0.36, 42.78], [1.59, 10.1, 42.78], [4.08, 1.98, 41.08], [4.08, 11.72, 41.08], [1.59, 1.99, 41.08], [1.59, 10.1, 39.37], [1.59, 0.36, 39.37], [4.08, 11.72, 37.67], [4.08, 1.98, 37.67], [1.59, 11.72, 37.67], [1.59, 0.36, 35.97], [1.59, 10.1, 35.97], [4.07, 1.97, 34.37], [4.09, 11.73, 34.24], [1.59, 1.93, 34.27], [1.62, 10.08, 32.46], [1.6, 0.19, 32.59], [4.09, 11.69, 30.49], [4.14, 1.76, 31.14], [1.64, 11.61, 30.76], [1.48, 10.2, 28.81]], "relaxed_positions_A": [[4.95, 7.45, 7.87], [2.35, 8.29, 8.98], [1.92, 5.18, 8.42], [1.13, 6.87, 9.05], [0.57, 11.62, 9.47], [4.01, 9.49, 9.44], [1.24, 3.62, 9.55], [0.05, 7.92, 10.46], [0.03, 5.24, 10.22], [1.3, 11.94, 11.03], [2.38, 6.38, 10.95], [2.16, 0.64, 10.75], [2.82, 3.59, 10.95], [2.79, 10.63, 11.15], [3.67, 5.34, 11.64], [4.88, 12.61, 12.17], [0.22, 10.1, 11.94], [1.18, 8.18, 12.34], [3.46, 1.56, 12.15], [4.53, 6.69, 12.75], [0.02, 3.95, 12.74], [3.81, 10.96, 13.07], [2.59, 5.03, 13.37], [2.64, 12.56, 13.3], [2.02, 2.17, 13.67], [2.59, 9.77, 13.86], [1.24, 3.97, 14.12], [0.02, 11.03, 14.47], [0.42, 8.29, 14.54], [3.86, 6.84, 14.89], [1.37, 0.35, 14.89], [0.42, 5.38, 15.24], [0.02, 2.64, 15.32], [1.24, 9.71, 15.67], [2.47, 3.84, 15.91], [2.07, 11.46, 16.09], [2.91, 0.97, 16.25], [2.51, 8.59, 16.44], [3.73, 2.72, 16.68], [4.96, 9.79, 17.02], [4.56, 7.05, 17.1], [1.12, 5.59, 17.45], [3.61, 12.08, 17.45], [4.56, 4.14, 17.8], [4.96, 1.4, 17.87], [3.73, 8.46, 18.22], [2.51, 2.6, 18.46], [2.91, 10.22, 18.64], [2.07, 12.71, 18.81], [2.47, 7.34, 18.99], [1.24, 1.48, 19.23], [0.02, 8.55, 19.58], [0.42, 5.8, 19.65], [3.86, 4.35, 20.0], [1.37, 10.84, 20.0], [0.42, 2.9, 20.35], [0.02, 0.15, 20.43], [1.24, 7.22, 20.78], [2.47, 1.36, 21.01], [2.07, 8.98, 21.2], [2.91, 11.46, 21.36], [2.51, 6.1, 21.54], [3.73, 0.24, 21.78], [4.96, 7.3, 22.13], [4.56, 4.56, 22.21], [1.12, 3.11, 22.56], [3.61, 9.6, 22.56], [4.56, 1.65, 22.91], [4.96, 11.89, 22.98], [3.79, 6.03, 23.3], [2.4, 0.21, 23.58], [3.01, 7.79, 23.85], [2.25, 10.34, 24.06], [2.43, 4.9, 23.93], [1.23, 11.99, 24.35], [0.03, 5.92, 24.67], [0.64, 3.1, 24.82], [3.92, 1.82, 25.19], [1.52, 8.39, 25.35], [4.84, 12.83, 25.55], [0.01, 10.32, 25.34], [1.46, 4.81, 25.71], [2.3, 12.23, 26.18], [2.07, 6.47, 26.4], [2.64, 9.63, 26.83], [2.94, 3.82, 26.4], [3.82, 11.23, 26.49], [0.4, 4.46, 27.22], [4.41, 1.83, 27.51], [1.68, 1.11, 29.41], [3.83, 7.69, 28.31], [4.46, 11.23, 28.27], [3.89, 3.48, 28.14], [3.72, 5.54, 28.88], [2.14, 3.19, 28.88], [4.6, 3.37, 30.02], [1.57, 3.34, 52.63], [4.06, 5.38, 51.31], [4.06, 8.62, 51.24], [1.56, 5.12, 51.27], [1.57, 6.99, 49.8], [1.57, 3.75, 49.44], [4.06, 8.49, 47.89], [4.06, 5.29, 47.89], [1.57, 8.51, 47.87], [1.57, 3.64, 46.2], [1.57, 6.89, 46.2], [4.06, 5.26, 44.5], [4.06, 8.51, 44.5], [1.57, 5.27, 44.5], [1.57, 6.89, 42.8], [1.57, 3.64, 42.8], [4.06, 8.51, 41.1], [4.06, 5.26, 41.1], [1.57, 8.51, 41.1], [1.57, 3.64, 39.39], [1.57, 6.89, 39.39], [4.06, 5.26, 37.69], [4.06, 8.51, 37.69], [1.57, 5.27, 37.69], [1.57, 6.89, 35.99], [1.57, 3.64, 35.99], [4.07, 8.52, 34.31], [4.05, 5.24, 34.37], [1.58, 8.54, 34.34], [1.48, 3.58, 32.5], [1.56, 6.93, 32.61], [3.97, 5.29, 31.05], [4.12, 8.59, 31.08], [1.59, 5.31, 31.19], [1.42, 5.51, 28.93], [1.57, 9.83, 52.63], [4.06, 11.87, 51.31], [4.06, 2.13, 51.24], [1.56, 11.61, 51.27], [1.57, 0.5, 49.8], [1.57, 10.24, 49.44], [4.06, 2.0, 47.89], [4.06, 11.78, 47.89], [1.57, 2.02, 47.87], [1.57, 10.13, 46.2], [1.57, 0.4, 46.2], [4.06, 11.76, 44.5], [4.06, 2.02, 44.5], [1.57, 11.76, 44.5], [1.57, 0.4, 42.8], [1.57, 10.13, 42.8], [4.06, 2.02, 41.1], [4.06, 11.76, 41.1], [1.57, 2.02, 41.1], [1.57, 10.13, 39.39], [1.57, 0.4, 39.39], [4.06, 11.76, 37.69], [4.06, 2.02, 37.69], [1.57, 11.76, 37.69], [1.57, 0.4, 35.99], [1.57, 10.13, 35.99], [4.05, 2.02, 34.4], [4.07, 11.76, 34.26], [1.57, 1.98, 34.3], [1.61, 10.14, 32.49], [1.58, 0.25, 32.61], [4.09, 11.68, 30.47], [4.08, 1.75, 31.2], [1.63, 11.66, 30.78], [1.47, 10.09, 28.83]], "largest_force_eV_per_A": 0.065}, "notes_on_the_results": {"warnings": ["BiNbO₄'s bare levels, and so the dipole, are those of its partly filled plane, and may be far from a real surface's. So may the line-up, where the crystals hardly bond.", "Ca₃SnO's bare levels, and so the dipole, are those of its partly filled plane, and may be far from a real surface's. So may the line-up, where the crystals hardly bond.", "The joined cell has next to no gap in r²SCAN, so the offsets depend on how the states there are filled.", "The joined cell has rearranged, moving an atom of Bi in BiNbO₄ by 1.9 Å and an atom of Ca in Ca₃SnO by 1.9 Å, and another search could end elsewhere.", "The crystals have begun to react or mix, and the values include that. These atoms have lost at least half of their shortest bonds to their own crystal, and are bonded to the other: 1 O of BiNbO₄ (from Bi to Ca).", "Alone, the slab of BiNbO₄ has rearranged, moving an atom of O by 1.8 Å. Its bare levels are that slab's, and the work is measured against it.", "The comparison with measurements had no search of the whole zone, and took every spin–orbit shift from r²SCAN, so it doesn't test how the edges of BiNbO₄ and Ca₃SnO are found here."]}, "run_times": ["structure search with the learned potential PET-MAD and D3 (166 atoms): 629 s on 16 vCPUs (Intel Xeon).", "r²SCAN+rVV10 potentials and edges of a bulk crystal in our DFT code, 2 runs (5 to 24 atoms): 4 to 6 s each on 16 vCPUs (AMD EPYC).", "HSE06 band edges of a bulk crystal in our DFT code (24 atoms): 8 s on 60 vCPUs (AMD EPYC).", "HSE06 band edges of a bulk crystal in our DFT code (5 atoms): 8 s on 16 vCPUs (AMD EPYC).", "r²SCAN+rVV10 relaxation of a slab in our DFT code, 5 runs (70 to 166 atoms): 89 to 978 s each on 16 vCPUs (Intel Xeon).", "r²SCAN+rVV10 single point of a slab in our DFT code, 5 runs (70 to 166 atoms): 56 to 247 s each on 16 vCPUs (Intel Xeon).", "HSE06 band edges of BiNbO₄, at listed points and over the zone, in our DFT code (24 atoms): 23 s on 16 vCPUs (Intel Xeon).", "HSE06 band edges of BiNbO₄ over the zone, without and with spin–orbit coupling, each started from r²SCAN, in our DFT code (24 atoms): 399 s on 16 vCPUs (Intel Xeon).", "HSE06 band edges of Ca₃SnO, at listed points and over the zone, in our DFT code (5 atoms): 8 s on 16 vCPUs (Intel Xeon).", "HSE06 band edges of Ca₃SnO over the zone, without and with spin–orbit coupling, each started from r²SCAN, in our DFT code (5 atoms): 51 s on 16 vCPUs (Intel Xeon)."]}